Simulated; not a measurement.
{"series": "Clusters of 5 atoms on bare β-Si₃N₄(0001)", "what_changes": "the metal", "about": "These values are gathered from the members' own records, and the series may have further members that aren't given here. A pair of members is compared in the methods that have both. The methods disagree on it if two put it in opposite orders, each by more than any stated margin, and it's otherwise too close to tell if one is within that margin. Signs are counted likewise. A percentage is null where the mean size is within the margin. Agreement between methods doesn't show that they're right.", "quantities": [{"quantity": "heaped less flat, for the whole cluster (positive if flat is lower), in eV", "methods_and_checks": ["Slab DFT in our DFT code, on the lowest flat and heaped clusters that a search with learned potentials and DFT found. Each semilocal method relaxed those, and any hybrid's or VASP's values are single points. A positive binding is a gain. One that breaks or much stretches a bond of the slab counts as reacted, and is used only where no other was found, or where most clusters react. A cluster is heaped if an atom sits on top of others, or stands over 1.2 Å above one and clearly further from the slab, so an upright one counts. Any other is called flat, and can be tilted, puckered or even three-dimensional. Either may be a saddle. This method missed our own marks against measurements. In r²SCAN+rVV10, dimers' binding on metals had a median error of 47% (0.09 eV; always guessing the measured median gives 34%), too strong in 6 of 14, with the right sign in 10 of 11 changes over 0.1 eV. Lone atoms' binding, nearly all on metals, had a median error of 26% (0.53 eV; always guessing the measured median gives 15%), too strong in 21 of 26, with the right sign in 48 of 62 changes over 0.1 eV. Whether the flat cluster of six is the lower gave the observed wetting in 50 of 59 pairs, and wrongly said 'wets' in 9 and 'does not wet' in 0, while guessing that metals alone are wetted gets 50. No nitride, silica or passivated face was among these. The search can miss a form's lowest cluster, and the slab, its mesh or a sheet's cell can be too small. A search of twice the effort from another seed, on 25 random pairs whose surface mostly stays intact, ended over 0.1 eV lower for 8 of 129 structures and as much higher for 1 (by at most 1.2 eV, or 11% of that one's binding against free atoms). It found 6 forms that the first hadn't, and missed 3. With a denser mesh (and a metal one layer thicker) or a wider sheet, the binding per atom of 12 clusters of four against free atoms moved by at most 0.09 eV (2%). Heaped less flat moved by at most 0.11 eV (10% of its mean size), but for one case whose new search missed the lowest heap, by 2.0 eV."], "members": [{"member": "Ag", "note": "Its flat form's atoms differ in height by 1.2 Å, so that form isn't a level layer. Its own record lists doubts.", "r²SCAN+rVV10": 0.08, "PBEsol": 0.07, "rev-vdW-DF2": 0.0}, {"member": "Al", "note": "Its own record lists doubts.", "r²SCAN+rVV10": 0.68, "PBEsol": 0.63}, {"member": "Au", "note": "Its flat form's atoms differ in height by 1.6 Å, so that form isn't a level layer. In PBEsol its lone adatom is another, from a wider search.", "r²SCAN+rVV10": -0.02, "PBEsol": -0.02, "rev-vdW-DF2": -0.08}, {"member": "Bi", "r²SCAN+rVV10": 0.47, "PBEsol": 0.5, "rev-vdW-DF2": 0.48}, {"member": "Co", "note": "Its heaped form reaches 1.3 Å deeper than the flat one, into the surface or a hollow of it, and so isn't a mound on top. Its own record lists doubts.", "r²SCAN+rVV10": 0.33, "PBEsol": 0.18, "rev-vdW-DF2": 0.29}, {"member": "Cu", "note": "Its own record lists doubts.", "r²SCAN+rVV10": 0.44, "PBEsol": 0.42, "rev-vdW-DF2": 0.28}, {"member": "Fe", "note": "Its own record lists doubts.", "r²SCAN+rVV10": 0.2, "PBEsol": 0.04, "rev-vdW-DF2": 0.06}, {"member": "In", "note": "Its own record lists doubts.", "r²SCAN+rVV10": 1.08, "PBEsol": 0.92}, {"member": "Ir", "note": "Its flat form's atoms differ in height by 0.9 Å, so that form isn't a level layer.", "r²SCAN+rVV10": 0.11, "PBEsol": 0.19, "rev-vdW-DF2": 0.14}, {"member": "Mg", "note": "Its flat form's atoms differ in height by 1.1 Å, so that form isn't a level layer. Its heaped form reaches 1.0 Å deeper than the flat one, into the surface or a hollow of it, and so isn't a mound on top. Its own record lists doubts.", "r²SCAN+rVV10": 1.27, "PBEsol": 1.33}, {"member": "Mn", "note": "Its heaped form reaches 1.5 Å deeper than the flat one, into the surface or a hollow of it, and so isn't a mound on top. Its own record lists doubts.", "r²SCAN+rVV10": 1.49, "PBEsol": 1.44, "rev-vdW-DF2": 1.57}, {"member": "Mo", "note": "Its flat form's atoms differ in height by 1.0 Å, so that form isn't a level layer. Its own record lists doubts.", "r²SCAN+rVV10": 0.79, "PBEsol": -0.64, "rev-vdW-DF2": -0.52}, {"member": "Nb", "note": "Its flat form's atoms differ in height by 1.0 Å, so that form isn't a level layer. Its heaped form reaches 1.4 Å deeper than the flat one, into the surface or a hollow of it, and so isn't a mound on top. Its own record lists doubts.", "r²SCAN+rVV10": 0.54}, {"member": "Ni", "note": "Its own record lists doubts.", "r²SCAN+rVV10": 0.7, "rev-vdW-DF2": 0.6}, {"member": "Pd", "note": "Its own record lists doubts.", "r²SCAN+rVV10": 1.74, "PBEsol": 1.92, "rev-vdW-DF2": 1.82}, {"member": "Pt", "note": "Its own record lists doubts.", "r²SCAN+rVV10": 0.72, "PBEsol": 0.87, "rev-vdW-DF2": 0.91}, {"member": "Re", "note": "Its flat form's atoms differ in height by 1.0 Å, so that form isn't a level layer. Its own record lists doubts.", "r²SCAN+rVV10": 0.13, "PBEsol": 0.12, "rev-vdW-DF2": 0.08}, {"member": "Rh", "note": "Its flat form's atoms differ in height by 0.9 Å, so that form isn't a level layer. Its own record lists doubts.", "r²SCAN+rVV10": 0.87, "PBEsol": 1.02}, {"member": "Ru", "r²SCAN+rVV10": 0.92, "PBEsol": 1.01, "rev-vdW-DF2": 1.13}, {"member": "Sb", "note": "Its own record lists doubts.", "r²SCAN+rVV10": 0.7, "PBEsol": 0.84, "rev-vdW-DF2": 0.82}, {"member": "Sn", "note": "Its own record lists doubts.", "r²SCAN+rVV10": 1.36, "PBEsol": 1.33, "rev-vdW-DF2": 1.51}, {"member": "Ta", "note": "Its flat form's atoms differ in height by 1.1 Å, so that form isn't a level layer. A reacted structure lies 0.6 eV lower in r²SCAN+rVV10. Its own record lists doubts.", "r²SCAN+rVV10": 1.51}, {"member": "W", "note": "Its flat form's atoms differ in height by 1.1 Å, so that form isn't a level layer. Its own record lists doubts.", "r²SCAN+rVV10": 0.73, "PBEsol": 0.0, "rev-vdW-DF2": 0.27}, {"member": "Zn", "note": "In PBEsol and rev-vdW-DF2 a structure is from another search. Its own record lists doubts.", "r²SCAN+rVV10": 0.58, "PBEsol": 0.5, "rev-vdW-DF2": 0.4}], "agreement": {"margin": 0.05, "all methods": {"on_each_member's_sign": {"agree": 17, "disagree": 1, "too_close_to_tell": 4}, "on_each_pair's_order": {"agree": 180, "disagree": 26, "too_close_to_tell": 21}}, "PBEsol against r²SCAN+rVV10": {"on_each_member's_sign": {"agree": 17, "disagree": 1, "too_close_to_tell": 3}, "on_each_pair's_order": {"agree": 168, "disagree": 24, "too_close_to_tell": 18}, "mean_difference": -0.0952, "mean_absolute_difference_as_percent_of_the_mean_size": 25.6, "mean_absolute_difference_in_changes_between_members_as_percent_of_their_mean_size": 53.1}, "rev-vdW-DF2 against r²SCAN+rVV10": {"on_each_member's_sign": {"agree": 15, "disagree": 1, "too_close_to_tell": 2}, "on_each_pair's_order": {"agree": 122, "disagree": 17, "too_close_to_tell": 14}, "mean_difference": -0.095, "mean_absolute_difference_as_percent_of_the_mean_size": 30.0, "mean_absolute_difference_in_changes_between_members_as_percent_of_their_mean_size": 54.4}}}, {"quantity": "binding per atom, against lone adatoms, in eV", "methods_and_checks": ["Slab DFT in our DFT code, on the lowest flat and heaped clusters that a search with learned potentials and DFT found. Each semilocal method relaxed those, and any hybrid's or VASP's values are single points. A positive binding is a gain. One that breaks or much stretches a bond of the slab counts as reacted, and is used only where no other was found, or where most clusters react. A cluster is heaped if an atom sits on top of others, or stands over 1.2 Å above one and clearly further from the slab, so an upright one counts. Any other is called flat, and can be tilted, puckered or even three-dimensional. Either may be a saddle. This method missed our own marks against measurements. In r²SCAN+rVV10, dimers' binding on metals had a median error of 47% (0.09 eV; always guessing the measured median gives 34%), too strong in 6 of 14, with the right sign in 10 of 11 changes over 0.1 eV. Lone atoms' binding, nearly all on metals, had a median error of 26% (0.53 eV; always guessing the measured median gives 15%), too strong in 21 of 26, with the right sign in 48 of 62 changes over 0.1 eV. Whether the flat cluster of six is the lower gave the observed wetting in 50 of 59 pairs, and wrongly said 'wets' in 9 and 'does not wet' in 0, while guessing that metals alone are wetted gets 50. No nitride, silica or passivated face was among these. The search can miss a form's lowest cluster, and the slab, its mesh or a sheet's cell can be too small. A search of twice the effort from another seed, on 25 random pairs whose surface mostly stays intact, ended over 0.1 eV lower for 8 of 129 structures and as much higher for 1 (by at most 1.2 eV, or 11% of that one's binding against free atoms). It found 6 forms that the first hadn't, and missed 3. With a denser mesh (and a metal one layer thicker) or a wider sheet, the binding per atom of 12 clusters of four against free atoms moved by at most 0.09 eV (2%). Heaped less flat moved by at most 0.11 eV (10% of its mean size), but for one case whose new search missed the lowest heap, by 2.0 eV."], "members": [{"member": "Ag", "note": "Its flat form's atoms differ in height by 1.2 Å, so that form isn't a level layer. Its own record lists doubts.", "r²SCAN+rVV10": 0.21, "PBEsol": 0.28, "rev-vdW-DF2": 0.35}, {"member": "Al", "note": "Its own record lists doubts.", "r²SCAN+rVV10": -0.68, "PBEsol": -0.38, "rev-vdW-DF2": -0.27}, {"member": "Au", "note": "Its flat form's atoms differ in height by 1.6 Å, so that form isn't a level layer. In PBEsol its lone adatom is another, from a wider search.", "r²SCAN+rVV10": 0.61, "PBEsol": 0.5, "rev-vdW-DF2": 0.6}, {"member": "Bi", "r²SCAN+rVV10": 0.65, "PBEsol": 0.68, "rev-vdW-DF2": 0.62}, {"member": "Co", "note": "Its heaped form reaches 1.3 Å deeper than the flat one, into the surface or a hollow of it, and so isn't a mound on top. Its own record lists doubts.", "r²SCAN+rVV10": -0.14, "PBEsol": -0.08, "rev-vdW-DF2": -0.03}, {"member": "Cu", "note": "Its own record lists doubts.", "r²SCAN+rVV10": 0.2, "PBEsol": 0.24, "rev-vdW-DF2": 0.3}, {"member": "Fe", "note": "Its own record lists doubts.", "r²SCAN+rVV10": -0.42, "PBEsol": -0.2, "rev-vdW-DF2": -0.18}, {"member": "In", "note": "Its own record lists doubts.", "r²SCAN+rVV10": 0.29, "PBEsol": 0.35, "rev-vdW-DF2": 0.24}, {"member": "Ir", "note": "Its flat form's atoms differ in height by 0.9 Å, so that form isn't a level layer.", "r²SCAN+rVV10": 0.17, "PBEsol": 0.12, "rev-vdW-DF2": 0.2}, {"member": "Mg", "note": "Its flat form's atoms differ in height by 1.1 Å, so that form isn't a level layer. Its heaped form reaches 1.0 Å deeper than the flat one, into the surface or a hollow of it, and so isn't a mound on top. Its own record lists doubts.", "r²SCAN+rVV10": -0.39, "PBEsol": -0.11, "rev-vdW-DF2": -0.05}, {"member": "Mn", "note": "Its heaped form reaches 1.5 Å deeper than the flat one, into the surface or a hollow of it, and so isn't a mound on top. Its own record lists doubts.", "r²SCAN+rVV10": -0.58, "PBEsol": -0.54, "rev-vdW-DF2": -0.44}, {"member": "Mo", "note": "Its flat form's atoms differ in height by 1.0 Å, so that form isn't a level layer. Its own record lists doubts.", "r²SCAN+rVV10": -0.18, "PBEsol": -0.04, "rev-vdW-DF2": -0.03}, {"member": "Nb", "note": "Its flat form's atoms differ in height by 1.0 Å, so that form isn't a level layer. Its heaped form reaches 1.4 Å deeper than the flat one, into the surface or a hollow of it, and so isn't a mound on top. Its own record lists doubts.", "r²SCAN+rVV10": -0.41, "PBEsol": -0.33, "rev-vdW-DF2": -0.34}, {"member": "Ni", "note": "Its own record lists doubts.", "r²SCAN+rVV10": 0.04, "rev-vdW-DF2": 0.02}, {"member": "Pd", "note": "Its own record lists doubts.", "r²SCAN+rVV10": -0.07, "PBEsol": -0.21, "rev-vdW-DF2": -0.1}, {"member": "Pt", "note": "Its own record lists doubts.", "r²SCAN+rVV10": 0.03, "PBEsol": -0.12, "rev-vdW-DF2": -0.01}, {"member": "Re", "note": "Its flat form's atoms differ in height by 1.0 Å, so that form isn't a level layer. Its own record lists doubts.", "r²SCAN+rVV10": 0.4, "PBEsol": 0.57, "rev-vdW-DF2": 0.65}, {"member": "Rh", "note": "Its flat form's atoms differ in height by 0.9 Å, so that form isn't a level layer. Its own record lists doubts.", "r²SCAN+rVV10": 0.11, "PBEsol": 0.07}, {"member": "Ru", "r²SCAN+rVV10": 0.1, "PBEsol": 0.22, "rev-vdW-DF2": 0.3}, {"member": "Sb", "note": "Its own record lists doubts.", "r²SCAN+rVV10": 0.61, "PBEsol": 0.62, "rev-vdW-DF2": 0.64}, {"member": "Sn", "note": "Its own record lists doubts.", "r²SCAN+rVV10": 0.42, "PBEsol": 0.4, "rev-vdW-DF2": 0.33}, {"member": "Ta", "note": "Its flat form's atoms differ in height by 1.1 Å, so that form isn't a level layer. A reacted structure lies 0.6 eV lower in r²SCAN+rVV10. Its own record lists doubts.", "r²SCAN+rVV10": -0.83}, {"member": "W", "note": "Its flat form's atoms differ in height by 1.1 Å, so that form isn't a level layer. Its own record lists doubts.", "r²SCAN+rVV10": -0.1, "PBEsol": -0.03, "rev-vdW-DF2": 0.04}, {"member": "Zn", "note": "In PBEsol and rev-vdW-DF2 a structure is from another search. Its own record lists doubts.", "r²SCAN+rVV10": 0.17, "PBEsol": 0.25, "rev-vdW-DF2": 0.15}], "agreement": {"margin": 0.04, "all methods": {"on_each_member's_sign": {"agree": 18, "disagree": 0, "too_close_to_tell": 5}, "on_each_pair's_order": {"agree": 207, "disagree": 14, "too_close_to_tell": 31}}, "PBEsol against r²SCAN+rVV10": {"on_each_member's_sign": {"agree": 19, "disagree": 0, "too_close_to_tell": 3}, "on_each_pair's_order": {"agree": 199, "disagree": 8, "too_close_to_tell": 24}, "mean_difference": 0.0573, "mean_absolute_difference_as_percent_of_the_mean_size": 32.9, "mean_absolute_difference_in_changes_between_members_as_percent_of_their_mean_size": 30.6}, "rev-vdW-DF2 against r²SCAN+rVV10": {"on_each_member's_sign": {"agree": 17, "disagree": 0, "too_close_to_tell": 5}, "on_each_pair's_order": {"agree": 189, "disagree": 12, "too_close_to_tell": 30}, "mean_difference": 0.0936, "mean_absolute_difference_as_percent_of_the_mean_size": 38.4, "mean_absolute_difference_in_changes_between_members_as_percent_of_their_mean_size": 34.1}}}, {"quantity": "energy per atom over the bulk metal, in eV", "methods_and_checks": ["Slab DFT in our DFT code, on the lowest flat and heaped clusters that a search with learned potentials and DFT found. Each semilocal method relaxed those, and any hybrid's or VASP's values are single points. A positive binding is a gain. One that breaks or much stretches a bond of the slab counts as reacted, and is used only where no other was found, or where most clusters react. A cluster is heaped if an atom sits on top of others, or stands over 1.2 Å above one and clearly further from the slab, so an upright one counts. Any other is called flat, and can be tilted, puckered or even three-dimensional. Either may be a saddle. This method missed our own marks against measurements. In r²SCAN+rVV10, dimers' binding on metals had a median error of 47% (0.09 eV; always guessing the measured median gives 34%), too strong in 6 of 14, with the right sign in 10 of 11 changes over 0.1 eV. Lone atoms' binding, nearly all on metals, had a median error of 26% (0.53 eV; always guessing the measured median gives 15%), too strong in 21 of 26, with the right sign in 48 of 62 changes over 0.1 eV. Whether the flat cluster of six is the lower gave the observed wetting in 50 of 59 pairs, and wrongly said 'wets' in 9 and 'does not wet' in 0, while guessing that metals alone are wetted gets 50. No nitride, silica or passivated face was among these. The search can miss a form's lowest cluster, and the slab, its mesh or a sheet's cell can be too small. A search of twice the effort from another seed, on 25 random pairs whose surface mostly stays intact, ended over 0.1 eV lower for 8 of 129 structures and as much higher for 1 (by at most 1.2 eV, or 11% of that one's binding against free atoms). It found 6 forms that the first hadn't, and missed 3. With a denser mesh (and a metal one layer thicker) or a wider sheet, the binding per atom of 12 clusters of four against free atoms moved by at most 0.09 eV (2%). Heaped less flat moved by at most 0.11 eV (10% of its mean size), but for one case whose new search missed the lowest heap, by 2.0 eV."], "members": [{"member": "Ag", "note": "Its flat form's atoms differ in height by 1.2 Å, so that form isn't a level layer. Its own record lists doubts.", "r²SCAN+rVV10": 0.45, "PBEsol": 0.38, "rev-vdW-DF2": 0.36}, {"member": "Al", "note": "Its own record lists doubts.", "r²SCAN+rVV10": -0.76, "PBEsol": -0.69, "rev-vdW-DF2": -0.87}, {"member": "Au", "note": "Its flat form's atoms differ in height by 1.6 Å, so that form isn't a level layer. In PBEsol its lone adatom is another, from a wider search.", "r²SCAN+rVV10": 0.42, "PBEsol": 0.38, "rev-vdW-DF2": 0.29}, {"member": "Co", "note": "Its heaped form reaches 1.3 Å deeper than the flat one, into the surface or a hollow of it, and so isn't a mound on top. Its own record lists doubts.", "r²SCAN+rVV10": 0.45, "PBEsol": 0.78, "rev-vdW-DF2": 0.68}, {"member": "Cu", "note": "Its own record lists doubts.", "r²SCAN+rVV10": 0.26, "PBEsol": 0.23, "rev-vdW-DF2": 0.18}, {"member": "Fe", "note": "Its own record lists doubts.", "r²SCAN+rVV10": 0.47, "PBEsol": 0.71, "rev-vdW-DF2": 0.61}, {"member": "Ir", "note": "Its flat form's atoms differ in height by 0.9 Å, so that form isn't a level layer.", "r²SCAN+rVV10": 1.4, "PBEsol": 1.39, "rev-vdW-DF2": 1.29}, {"member": "Mg", "note": "Its flat form's atoms differ in height by 1.1 Å, so that form isn't a level layer. Its heaped form reaches 1.0 Å deeper than the flat one, into the surface or a hollow of it, and so isn't a mound on top. Its own record lists doubts.", "r²SCAN+rVV10": -1.42, "PBEsol": -1.33, "rev-vdW-DF2": -1.45}, {"member": "Mo", "note": "Its flat form's atoms differ in height by 1.0 Å, so that form isn't a level layer. Its own record lists doubts.", "r²SCAN+rVV10": 1.06, "PBEsol": 1.14, "rev-vdW-DF2": 1.1}, {"member": "Nb", "note": "Its flat form's atoms differ in height by 1.0 Å, so that form isn't a level layer. Its heaped form reaches 1.4 Å deeper than the flat one, into the surface or a hollow of it, and so isn't a mound on top. Its own record lists doubts.", "r²SCAN+rVV10": 0.21, "PBEsol": 0.31, "rev-vdW-DF2": 0.27}, {"member": "Ni", "note": "Its own record lists doubts.", "r²SCAN+rVV10": 0.35, "rev-vdW-DF2": 0.33}, {"member": "Pd", "note": "Its own record lists doubts.", "r²SCAN+rVV10": 0.18, "PBEsol": 0.13, "rev-vdW-DF2": 0.08}, {"member": "Pt", "note": "Its own record lists doubts.", "r²SCAN+rVV10": 0.49, "PBEsol": 0.45, "rev-vdW-DF2": 0.38}, {"member": "Re", "note": "Its flat form's atoms differ in height by 1.0 Å, so that form isn't a level layer. Its own record lists doubts.", "r²SCAN+rVV10": 1.81, "PBEsol": 1.88, "rev-vdW-DF2": 1.74}, {"member": "Rh", "note": "Its flat form's atoms differ in height by 0.9 Å, so that form isn't a level layer. Its own record lists doubts.", "r²SCAN+rVV10": 0.64, "PBEsol": 0.73}, {"member": "Ru", "r²SCAN+rVV10": 1.25, "PBEsol": 1.42, "rev-vdW-DF2": 1.29}, {"member": "Ta", "note": "Its flat form's atoms differ in height by 1.1 Å, so that form isn't a level layer. A reacted structure lies 0.6 eV lower in r²SCAN+rVV10. Its own record lists doubts.", "r²SCAN+rVV10": 0.79}, {"member": "W", "note": "Its flat form's atoms differ in height by 1.1 Å, so that form isn't a level layer. Its own record lists doubts.", "r²SCAN+rVV10": 1.76, "PBEsol": 1.76, "rev-vdW-DF2": 1.63}, {"member": "Zn", "note": "In PBEsol and rev-vdW-DF2 a structure is from another search. Its own record lists doubts.", "r²SCAN+rVV10": -0.37, "PBEsol": -0.34, "rev-vdW-DF2": -0.45}], "agreement": {"margin": 0.04, "all methods": {"on_each_member's_sign": {"agree": 18, "disagree": 0}, "on_each_pair's_order": {"agree": 136, "disagree": 2, "too_close_to_tell": 14}}, "PBEsol against r²SCAN+rVV10": {"on_each_member's_sign": {"agree": 17, "disagree": 0}, "on_each_pair's_order": {"agree": 123, "disagree": 2, "too_close_to_tell": 11}, "mean_difference": 0.0606, "mean_absolute_difference_as_percent_of_the_mean_size": 11.3, "mean_absolute_difference_in_changes_between_members_as_percent_of_their_mean_size": 12.7}, "rev-vdW-DF2 against r²SCAN+rVV10": {"on_each_member's_sign": {"agree": 17, "disagree": 0}, "on_each_pair's_order": {"agree": 122, "disagree": 1, "too_close_to_tell": 13}, "mean_difference": -0.0324, "mean_absolute_difference_as_percent_of_the_mean_size": 12.0, "mean_absolute_difference_in_changes_between_members_as_percent_of_their_mean_size": 11.8}}}]}